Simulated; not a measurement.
{"material": "P6₃/mmc MoSe₂(0001) on Cmc2₁ SrBi₂Ta₂O₉(110)", "family": "junctions of semiconductors and insulators", "design": {"substrate": "SrBi2Ta2O9", "film": "MoSe2", "fit": 1}, "method": "One abrupt interface between two stoichiometric slabs in vacuum, at 0 K, with the film strained to the substrate. Indices are on the axes of each space group's standard setting. Each crystal was relaxed beforehand in r²SCAN+rVV10 in VASP. The learned potential PET-MAD ranked its faces and endings, and with D3 chose the arrangement, and but for magnetic metals and some other magnets set the film's thinning and inner displacements and each slab's far face, which DFT holds as they are. r²SCAN+rVV10 in our DFT code (PAW, 480 eV, dipole correction) relaxed up to 6 Å on each side of the interface, and the same atoms of each slab alone, for up to three pairs of endings. The values are those of the pair with the highest work of separation less the cost of its two cuts, which is the potential's less what the bare slabs gain in DFT. Band edges are those of the unstrained bulk crystals in HSE06, plus any spin–orbit shift from r²SCAN in VASP, lined up by the atoms' potentials in each slab's middle, and followed to the interface along any field there.", "check_against_measurements": {"summary": "The valence offsets were compared with published measurements on 103 pairs, whatever face was measured, and the conduction offsets on 40, many of them derived from measured gaps. They were 0.91 and 0.93 eV off (root mean square). Half of the valence offsets were within 0.38 eV, but 19 missed by over 1 eV, and the worst by 3.9 eV. Sorted afterwards, those with a face that is said to be made neutral by a partly filled plane, or with a warning of a field, did no better than predicting no change, and those with a gap of over 6 eV were about 1.2 eV off. The work and the dipole are unchecked. About a fifth of the library was added after this comparison: most of its magnets, ordered alloys and semimetals, every crystal of over 24 atoms, and those with Pr, Nd or a noble gas.", "properties": {"valence offset": {"bar": "missed, with a mean error in a change of 0.92 eV, against a bar of 0.35 and 1.76 for predicting no change", "least_change_taken_as_resolved": "0.95 eV"}, "conduction offset": {"bar": "missed, with a mean error in a change of 0.70 eV, against a bar of 0.35 and 1.42 for predicting no change", "least_change_taken_as_resolved": "0.95 eV"}}}, "known_limit": "Our DFT code often warns that a k-mesh, which is shifted off Γ, lacks the crystal's symmetry. For 107 bulk crystals with that warning, the HSE06 gaps were within 0.1 eV of VASP's. Its effect on the slabs is untested.", "warnings": ["Only those faces of SrBi₂Ta₂O₉ that have small cells were tried, so it may have one of lower energy.", "Nothing tests how far the two crystals would react in time, or whether this interface could be grown. Other faces, endings or oxygen contents can give very different values."], "caution": "Some of these results are doubtful; see the notes after them.", "substrate": {"formula": "SrBi2Ta2O9", "space_group": "Cmc2_1", "lattice_lengths_A": [24.755, 5.533, 5.518], "face": "(110)", "cells_in_the_ending": 1, "outer_planes_before_relaxing": "O, BiO at 1.0 Å, TaO₂ at 1.5 Å, SrO₂ at 1.9 Å (the cut goes through a plane of BiO₃, and leaves it partly filled, with O)", "on_the_relaxed_bare_face": "each element's outermost atom lies at a depth of 0.0 Å for O, 0.8 Å for Bi, 1.1 Å for Ta and 1.3 Å for Sr", "hse06_gap_eV": 3.74, "r2scan_rvv10_gap_without_spin_orbit_coupling_eV": 2.9, "spin_orbit_coupling_included": true, "bare_ionisation_energy_eV": 7.32, "bare_electron_affinity_eV": 3.59}, "film": {"formula": "MoSe2", "space_group": "P6_3/mmc", "lattice_lengths_A": [3.31, 3.31, 13.126], "face": "(0001)", "cells_in_the_ending": 1, "outer_planes_before_relaxing": "Se, Mo at 1.7 Å", "on_the_relaxed_bare_face": "each element's outermost atom lies at a depth of 0.0 Å for Se and 1.7 Å for Mo", "note": "The lattice lengths are the unstrained crystal's, and the bare levels the strained film's.", "hse06_gap_eV": 1.4, "r2scan_rvv10_gap_without_spin_orbit_coupling_eV": 1.0, "spin_orbit_coupling_included": true, "bare_ionisation_energy_eV": 5.21, "bare_electron_affinity_eV": 3.81}, "fit": "8 cells of MoSe₂(0001) on 1 of SrBi₂Ta₂O₉(110), with [1-100] along [001], in 70.0 Å² and 208 atoms; the film is strained by −3.8% and −4.2% in the plane and +2.3% along its normal", "values": {"valence_offset_eV": 1.98, "conduction_offset_eV": -0.36, "work_of_separation_J_per_m2": 0.33, "shortest_distance_across_A": 2.86, "interface_dipole_eV": -0.13, "alignment": "straddling (type I), with the lower conduction edge in MoSe₂ and the higher valence edge in MoSe₂"}, "standard_errors": {"work_of_separation_J_per_m2": 0.01, "valence_offset_eV": 0.08, "conduction_offset_eV": 0.08, "interface_dipole_eV": 0.01}, "definitions": {"valence_offset_eV": "The film's valence edge less the substrate's.", "conduction_offset_eV": "The film's conduction edge less the substrate's.", "work_of_separation_J_per_m2": "The energy to part the interface into two relaxed slabs, with the film still strained.", "shortest_distance_across_A": "The shortest distance between an atom of the substrate and one of the film.", "interface_dipole_eV": "How far joining raises the film's levels against the substrate's, from where a common vacuum level puts them.", "standard_errors": "Rough allowances for tied endings, a field in a slab, charge in r²SCAN's bands or a semimetal's gap on the k-mesh. They aren't statistical, and leave out the method's own error."}, "search": ["the learned potential PET-MAD, with D3's dispersion, relaxed 48 placings of 3 pairs of endings, and has a work of separation of 0.38 J/m² for this one", "SrBi₂Ta₂O₉ ends, before relaxing and in one cell of its face, in O, BiO at 1.0 Å, TaO₂ at 1.5 Å, SrO₂ at 1.9 Å (the cut goes through a plane of BiO₃, and leaves it partly filled, with O)", "MoSe₂ ends, before relaxing and in one cell of its face, in Se, Mo at 1.7 Å"], "other_endings": ["in the same DFT with SrBi₂Ta₂O₉ ending in O, BiO at 0.8 Å, TaO₂ at 1.3 Å, SrO₂ at 1.7 Å (the cut goes through a plane of BiO₂, and leaves it partly filled, with O), which ranks 0.02 J/m² behind: valence offset +1.81 eV, conduction offset −0.53 eV, dipole −0.15 eV and work of separation 0.31 J/m², with a bare ionisation energy of 7.17 eV for SrBi₂Ta₂O₉ and Se–O nearest across (its joined cell's furthest atom, of O, moved 0.39 Å)", "in the same DFT with SrBi₂Ta₂O₉ ending in BiO, O at 0.4 Å, O at 0.7 Å, Ta at 1.2 Å (the cut goes through a plane of BiO₃, and leaves it partly filled, with BiO), which ranks 0.04 J/m² behind: valence offset +1.69 eV, conduction offset −0.64 eV, dipole +0.04 eV and work of separation 0.27 J/m², with a bare ionisation energy of 6.87 eV for SrBi₂Ta₂O₉ and Se–O nearest across (its joined cell's furthest atom, of O, moved 1.20 Å; less sure, for a rearranged joined cell and a rearranged bare slab)", "another pair of endings ties with the first, in this ranking or in the potential's alone, so its values could have come first"], "bonding": "shortest distance across 2.86 Å (Se–O, the film's atom first); contacts within 1.17 times their covalent radii and 0.7 Å of both atoms' shortest: Se–Sr 1.4 per nm² at 3.52 Å", "structure": {"cell_A": [[5.518, 0.0, 0.0], [0.0, 12.683, 0.0], [0.0, 0.0, 61.44]], "symbols": "O O Bi O Ta O O Sr O Ta O O O Bi Bi O O O Ta O Sr O O Ta O O Bi O O Bi O O Ta O O Sr O Ta O O O Bi Bi O O O Ta O Sr O O Ta O O Bi O O Bi O O Ta O O Sr O Ta O O O Bi Bi O O O Ta O Sr O O Ta O O Bi O O Bi O O Ta O O Sr O Ta O O O Bi Bi O O O Ta O Sr O O Ta O Bi O O Se Mo Se Se Mo Se Se Mo Se Se Mo Se Se Mo Se Se Mo Se Se Mo Se Se Mo Se Se Mo Se Se Mo Se Se Mo Se Se Mo Se Se Mo Se Se Mo Se Se Mo Se Se Mo Se Se Mo Se Se Mo Se Se Mo Se Se Mo Se Se Mo Se Se Mo Se Se Mo Se Se Mo Se Se Mo Se Se Mo Se Se Mo Se Se Mo Se Se Mo Se Se Mo Se Se Mo Se Se Mo Se", "substrate_atoms": 112, "positions_from_the_learned_potential_A": [[1.29, 2.88, 6.83], [1.29, 6.8, 7.66], [5.27, 12.46, 7.68], [3.26, 0.93, 7.73], [2.68, 2.72, 7.97], [3.15, 4.7, 7.9], [1.18, 10.9, 8.44], [0.08, 4.67, 8.09], [4.05, 10.92, 8.45], [2.62, 6.5, 8.85], [1.6, 2.76, 9.49], [4.35, 2.81, 9.36], [2.97, 8.2, 9.54], [5.34, 9.42, 9.5], [2.55, 11.75, 9.83], [0.13, 0.38, 9.67], [1.51, 5.7, 10.11], [4.31, 5.87, 10.08], [0.05, 2.05, 10.63], [1.32, 10.31, 11.05], [2.89, 3.95, 11.21], [4.07, 10.3, 11.11], [0.14, 3.88, 11.44], [0.05, 5.98, 11.53], [0.29, 7.83, 11.57], [1.54, 1.56, 11.93], [2.53, 8.77, 11.96], [4.3, 1.58, 12.01], [1.6, 5.7, 12.79], [5.3, 11.14, 12.88], [4.36, 5.65, 13.02], [2.91, 12.07, 13.28], [2.83, 1.27, 13.35], [2.89, 3.37, 13.57], [1.3, 9.64, 13.74], [0.03, 3.32, 13.79], [4.06, 9.62, 13.84], [2.83, 5.37, 14.27], [1.41, 1.36, 14.69], [4.17, 1.33, 14.86], [2.91, 7.1, 15.0], [5.3, 8.11, 15.04], [2.55, 10.61, 15.26], [0.15, 11.62, 15.29], [1.41, 4.71, 15.44], [4.17, 4.67, 15.6], [0.07, 0.67, 16.03], [1.3, 9.1, 16.45], [2.79, 2.71, 16.51], [4.06, 9.08, 16.56], [0.13, 2.67, 16.72], [0.07, 4.77, 16.95], [0.15, 6.65, 17.02], [1.6, 0.39, 17.27], [2.55, 7.58, 17.41], [4.36, 0.34, 17.5], [1.6, 4.49, 18.19], [5.3, 9.93, 18.28], [4.36, 4.44, 18.42], [2.91, 10.86, 18.68], [2.83, 0.06, 18.75], [2.89, 2.16, 18.97], [1.3, 8.43, 19.14], [0.03, 2.11, 19.19], [4.06, 8.41, 19.24], [2.83, 4.16, 19.66], [1.41, 0.16, 20.09], [4.17, 0.12, 20.26], [2.91, 5.89, 20.4], [5.3, 6.9, 20.44], [2.55, 9.4, 20.65], [0.15, 10.41, 20.69], [1.41, 3.5, 20.84], [4.17, 3.46, 21.0], [0.07, 12.14, 21.43], [1.3, 7.89, 21.85], [2.79, 1.51, 21.9], [4.06, 7.87, 21.96], [0.13, 1.46, 22.12], [0.07, 3.56, 22.35], [0.15, 5.44, 22.42], [1.6, 11.86, 22.67], [2.55, 6.37, 22.81], [4.36, 11.81, 22.9], [1.52, 3.23, 23.7], [5.29, 8.74, 23.71], [4.27, 3.27, 23.74], [3.04, 9.69, 24.13], [2.81, 11.53, 24.17], [2.9, 0.95, 24.26], [1.32, 7.22, 24.58], [0.15, 0.87, 24.48], [4.08, 7.21, 24.64], [2.82, 2.79, 25.06], [1.56, 11.65, 25.63], [4.27, 11.8, 25.59], [2.9, 4.48, 25.98], [5.31, 5.77, 25.87], [2.58, 8.11, 26.19], [0.23, 9.32, 26.19], [1.62, 2.04, 26.36], [4.41, 2.11, 26.15], [5.39, 11.02, 26.85], [1.3, 6.61, 27.25], [2.83, 0.16, 27.6], [3.96, 6.62, 27.26], [0.37, 0.16, 27.79], [5.45, 2.14, 27.69], [0.48, 3.93, 27.93], [2.53, 5.07, 28.0], [4.1, 10.73, 28.08], [3.97, 2.03, 28.74], [2.33, 5.05, 54.61], [3.25, 3.46, 52.91], [2.33, 5.04, 51.22], [3.24, 3.46, 47.91], [2.32, 5.05, 46.2], [3.24, 3.46, 44.5], [2.32, 5.06, 41.18], [3.24, 3.47, 39.48], [2.32, 5.06, 37.78], [3.25, 3.47, 34.47], [2.32, 5.07, 32.8], [3.24, 3.49, 31.11], [2.33, 8.22, 54.61], [3.25, 6.63, 52.91], [2.33, 8.21, 51.22], [3.24, 6.63, 47.91], [2.32, 8.22, 46.2], [3.24, 6.63, 44.5], [2.32, 8.23, 41.18], [3.24, 6.64, 39.48], [2.32, 8.23, 37.78], [3.24, 6.65, 34.49], [2.32, 8.22, 32.79], [3.24, 6.65, 31.09], [5.09, 6.63, 54.61], [0.49, 5.04, 52.91], [5.09, 6.63, 51.22], [0.48, 5.04, 47.91], [5.08, 6.63, 46.2], [0.48, 5.05, 44.5], [5.08, 6.64, 41.18], [0.48, 5.06, 39.48], [5.08, 6.64, 37.78], [0.48, 5.06, 34.49], [5.08, 6.65, 32.79], [0.49, 5.08, 31.09], [2.33, 11.39, 54.61], [3.25, 9.8, 52.91], [2.33, 11.38, 51.22], [3.24, 9.8, 47.91], [2.32, 11.39, 46.2], [3.24, 9.8, 44.5], [2.32, 11.4, 41.18], [3.24, 9.81, 39.48], [2.32, 11.4, 37.78], [3.24, 9.81, 34.47], [2.32, 11.38, 32.77], [3.24, 9.79, 31.08], [5.09, 9.8, 54.61], [0.49, 8.21, 52.91], [5.09, 9.8, 51.22], [0.48, 8.21, 47.91], [5.08, 9.8, 46.2], [0.48, 8.22, 44.5], [5.08, 9.82, 41.18], [0.48, 8.23, 39.48], [5.08, 9.82, 37.78], [0.48, 8.23, 34.48], [5.08, 9.8, 32.77], [0.48, 8.22, 31.07], [2.33, 1.87, 54.61], [3.25, 0.29, 52.91], [2.33, 1.87, 51.22], [3.24, 0.29, 47.91], [2.32, 1.87, 46.2], [3.24, 0.29, 44.5], [2.32, 1.89, 41.18], [3.24, 0.3, 39.48], [2.32, 1.89, 37.78], [3.25, 0.29, 34.45], [2.33, 1.88, 32.77], [3.24, 0.28, 31.08], [5.09, 0.29, 54.61], [0.49, 11.39, 52.91], [5.09, 0.29, 51.22], [0.48, 11.39, 47.91], [5.08, 0.29, 46.2], [0.48, 11.39, 44.5], [5.08, 0.3, 41.18], [0.48, 11.4, 39.48], [5.08, 0.3, 37.78], [0.48, 11.4, 34.46], [5.09, 0.29, 32.75], [0.49, 11.37, 31.06], [5.09, 3.46, 54.61], [0.49, 1.87, 52.91], [5.09, 3.46, 51.22], [0.48, 1.87, 47.91], [5.08, 3.46, 46.2], [0.48, 1.87, 44.5], [5.08, 3.47, 41.18], [0.48, 1.89, 39.48], [5.08, 3.47, 37.78], [0.49, 1.88, 34.46], [5.09, 3.48, 32.78], [0.51, 1.89, 31.07]], "relaxed_positions_A": [[1.29, 2.88, 6.83], [1.29, 6.8, 7.66], [5.27, 12.46, 7.68], [3.26, 0.93, 7.73], [2.68, 2.72, 7.97], [3.15, 4.7, 7.9], [1.18, 10.9, 8.44], [0.08, 4.67, 8.09], [4.05, 10.92, 8.45], [2.62, 6.5, 8.85], [1.6, 2.76, 9.49], [4.35, 2.81, 9.36], [2.97, 8.2, 9.54], [5.34, 9.42, 9.5], [2.55, 11.75, 9.83], [0.13, 0.38, 9.67], [1.51, 5.7, 10.11], [4.31, 5.87, 10.08], [0.05, 2.05, 10.63], [1.32, 10.31, 11.05], [2.89, 3.95, 11.21], [4.07, 10.3, 11.11], [0.14, 3.88, 11.44], [0.05, 5.98, 11.53], [0.29, 7.83, 11.57], [1.54, 1.56, 11.93], [2.53, 8.77, 11.96], [4.3, 1.58, 12.01], [1.6, 5.7, 12.79], [5.3, 11.14, 12.88], [4.36, 5.65, 13.02], [2.91, 12.07, 13.28], [2.83, 1.27, 13.35], [2.89, 3.37, 13.57], [1.3, 9.64, 13.74], [0.03, 3.32, 13.79], [4.06, 9.62, 13.84], [2.83, 5.37, 14.27], [1.41, 1.36, 14.69], [4.17, 1.33, 14.86], [2.91, 7.1, 15.0], [5.3, 8.11, 15.04], [2.55, 10.61, 15.26], [0.15, 11.62, 15.29], [1.41, 4.71, 15.44], [4.17, 4.67, 15.6], [0.07, 0.67, 16.03], [1.3, 9.1, 16.45], [2.79, 2.71, 16.51], [4.06, 9.08, 16.56], [0.13, 2.67, 16.72], [0.07, 4.77, 16.95], [0.15, 6.65, 17.02], [1.6, 0.39, 17.27], [2.55, 7.58, 17.41], [4.36, 0.34, 17.5], [1.6, 4.49, 18.19], [5.3, 9.93, 18.28], [4.36, 4.44, 18.42], [2.91, 10.86, 18.68], [2.83, 0.06, 18.75], [2.89, 2.16, 18.97], [1.3, 8.43, 19.14], [0.03, 2.11, 19.19], [4.06, 8.41, 19.24], [2.83, 4.16, 19.66], [1.41, 0.16, 20.09], [4.17, 0.12, 20.26], [2.91, 5.89, 20.4], [5.3, 6.9, 20.44], [2.55, 9.4, 20.65], [0.15, 10.41, 20.69], [1.41, 3.5, 20.84], [4.17, 3.46, 21.0], [0.07, 12.14, 21.43], [1.3, 7.89, 21.85], [2.79, 1.51, 21.9], [4.06, 7.87, 21.96], [0.13, 1.46, 22.12], [0.07, 3.56, 22.35], [0.15, 5.44, 22.42], [1.6, 11.86, 22.67], [2.55, 6.37, 22.81], [4.36, 11.81, 22.9], [1.52, 3.24, 23.69], [5.3, 8.73, 23.7], [4.28, 3.26, 23.74], [3.04, 9.68, 24.11], [2.81, 11.53, 24.16], [2.89, 0.95, 24.26], [1.32, 7.22, 24.58], [0.15, 0.87, 24.48], [4.09, 7.21, 24.64], [2.82, 2.79, 25.06], [1.55, 11.64, 25.62], [4.26, 11.8, 25.59], [2.89, 4.47, 25.99], [5.32, 5.77, 25.86], [2.6, 8.11, 26.19], [0.21, 9.31, 26.19], [1.61, 2.04, 26.34], [4.4, 2.1, 26.15], [5.38, 11.01, 26.85], [1.3, 6.6, 27.24], [2.82, 0.16, 27.58], [3.97, 6.61, 27.26], [0.38, 0.15, 27.8], [5.44, 2.14, 27.7], [0.49, 3.92, 27.94], [2.53, 5.07, 28.01], [4.06, 10.72, 28.06], [3.94, 2.05, 28.73], [2.33, 5.04, 54.6], [3.25, 3.46, 52.9], [2.33, 5.04, 51.2], [3.24, 3.46, 47.89], [2.32, 5.04, 46.19], [3.24, 3.46, 44.49], [2.32, 5.06, 41.17], [3.24, 3.47, 39.46], [2.32, 5.06, 37.76], [3.26, 3.46, 34.49], [2.33, 5.06, 32.8], [3.25, 3.48, 31.1], [2.33, 8.21, 54.6], [3.25, 6.63, 52.9], [2.33, 8.21, 51.2], [3.24, 6.63, 47.89], [2.32, 8.21, 46.19], [3.24, 6.63, 44.49], [2.32, 8.23, 41.17], [3.24, 6.64, 39.46], [2.32, 8.23, 37.76], [3.25, 6.65, 34.5], [2.32, 8.23, 32.79], [3.25, 6.64, 31.1], [5.09, 6.63, 54.6], [0.49, 5.04, 52.9], [5.09, 6.63, 51.2], [0.48, 5.04, 47.89], [5.08, 6.63, 46.19], [0.48, 5.04, 44.49], [5.08, 6.64, 41.17], [0.48, 5.06, 39.46], [5.08, 6.64, 37.76], [0.49, 5.05, 34.5], [5.09, 6.64, 32.79], [0.5, 5.07, 31.09], [2.33, 11.38, 54.6], [3.25, 9.8, 52.9], [2.33, 11.38, 51.2], [3.24, 9.8, 47.89], [2.32, 11.38, 46.19], [3.24, 9.8, 44.49], [2.32, 11.4, 41.17], [3.24, 9.81, 39.46], [2.32, 11.4, 37.76], [3.25, 9.81, 34.49], [2.33, 11.38, 32.78], [3.24, 9.8, 31.07], [5.09, 9.8, 54.6], [0.49, 8.21, 52.9], [5.09, 9.8, 51.2], [0.48, 8.21, 47.89], [5.08, 9.8, 46.19], [0.48, 8.21, 44.49], [5.08, 9.81, 41.17], [0.48, 8.23, 39.46], [5.08, 9.81, 37.76], [0.49, 8.23, 34.49], [5.08, 9.81, 32.77], [0.49, 8.22, 31.07], [2.33, 1.87, 54.6], [3.25, 0.29, 52.9], [2.33, 1.87, 51.2], [3.24, 0.29, 47.89], [2.32, 1.87, 46.19], [3.24, 0.29, 44.49], [2.32, 1.89, 41.17], [3.24, 0.3, 39.46], [2.32, 1.89, 37.76], [3.26, 0.29, 34.47], [2.34, 1.88, 32.77], [3.24, 0.28, 31.07], [5.09, 0.29, 54.6], [0.49, 11.38, 52.9], [5.09, 0.28, 51.2], [0.48, 11.38, 47.89], [5.08, 0.29, 46.19], [0.48, 11.38, 44.49], [5.08, 0.3, 41.17], [0.48, 11.4, 39.46], [5.08, 0.3, 37.76], [0.49, 11.4, 34.47], [5.09, 0.29, 32.75], [0.49, 11.38, 31.06], [5.09, 3.46, 54.6], [0.49, 1.87, 52.9], [5.09, 3.46, 51.2], [0.48, 1.87, 47.89], [5.08, 3.46, 46.19], [0.48, 1.87, 44.49], [5.08, 3.47, 41.17], [0.48, 1.89, 39.46], [5.08, 3.47, 37.76], [0.5, 1.87, 34.47], [5.09, 3.47, 32.78], [0.51, 1.89, 31.06]], "largest_force_eV_per_A": 0.045}, "notes_on_the_results": {"warnings": ["SrBi₂Ta₂O₉'s bare levels, and so the dipole, are those of its partly filled plane, and may be far from a real surface's. So may the line-up, where the crystals hardly bond.", "In the slab of MoSe₂, the elements' potentials have shifted from the bulk's by amounts that differ by 0.25 eV, and their mean places its edges."]}, "run_times": ["structure search with the learned potential PET-MAD and D3 (208 atoms): 509 s on 16 vCPUs (Intel Xeon).", "r²SCAN+rVV10 potentials and edges of a bulk crystal in our DFT code, 2 runs (6 to 28 atoms): 5 to 16 s each on 16 vCPUs (AMD EPYC).", "HSE06 band edges of a bulk crystal in our DFT code (28 atoms): 33 s on 60 vCPUs (AMD EPYC).", "HSE06 band edges of a bulk crystal in our DFT code (6 atoms): 9 s on 16 vCPUs (AMD EPYC).", "r²SCAN+rVV10 relaxation of a slab in our DFT code, 7 runs (96 to 208 atoms): 156 to 1,657 s each on 16 vCPUs (Intel Xeon).", "r²SCAN+rVV10 single point of a slab in our DFT code, 7 runs (96 to 208 atoms): 53 to 684 s each on 16 vCPUs (AMD EPYC, Intel Xeon)."]}